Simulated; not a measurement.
{"formula": "LaCrPoO6", "space_group": "P-31c", "property": "altermagnetism and spin splitting", "method": {"name": "r²SCAN", "program": "dft", "known_error": "Its classing of a given order agreed with a second analysis for all 137 antiferromagnets in our tests, so it is as sure as the calculated order and structure."}, "notes": ["These values belong to the calculated collinear order, which may well not be the real one, and another order would have others.", "The values leave out spin–orbit coupling.", "The remaining notes are on the crystal's structure and ground state.", "Nearly all the compounds of Po from which the hull is built are copies of like elements' compounds, so a missing competing phase is likelier than usual.", "r²SCAN can choose the wrong magnetic order, or give one to a crystal that really has none."], "caution": "The crystal's structure or ground state is in some doubt; see the notes after the results.", "values": {"is_altermagnet": false, "largest_spin_moment_within_a_sphere_μB": 2.14}, "structure": {"cell": {"a": 5.303, "c": 10.411}, "sites": [["La", "2b", 0, 0, 0], ["Cr", "2c", "1/3", "2/3", 0.25], ["Po", "2d", "2/3", "1/3", 0.25], ["O", "12i", -0.0174, 0.3584, 0.6434]], "relaxed_in": "r²SCAN", "starting_structure": "a guess, made by putting other elements into another crystal's structure, with its cell estimated from like compounds, by learned potentials and a fit to DFT's volumes"}, "ground_state": {"method": "r²SCAN", "program": "dft", "energy_above_hull_meV_per_atom": 137, "magnetic_order": "antiferromagnetic"}, "notes_on_the_results": {"notes": ["In the calculated order, spins are opposed in 2/3 of the Cr–Cr pairs at 5.30 Å and in 2/3 at 6.04 Å. The real crystal's pattern can be another.", "It isn't an altermagnet, since a translation takes one spin's atoms to the other's, which makes the two spins' bands the same at every k-point. None of the orders that were searched is one.", "The remaining notes are on the crystal's structure and ground state.", "A non-collinear magnetic order, of which none was calculated, is likely to be lower.", "The ground state's band edges weren't searched for again with spin–orbit coupling, so its gap with that may be too wide.", "Without a U, the gap in r²SCAN of a compound with moments on an open d shell can be several times too narrow."]}}